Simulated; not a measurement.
{"subject": "Diffusion of Al along the coincidence interface of Rh(111) with Si-terminated 3C-SiC(111)", "series": ["Solutes and the host's own atoms diffusing along the coincidence interface of Rh(111) with Si-terminated 3C-SiC(111), in which the moving element changes", "Diffusion of Al along interfaces of Rh (fcc), in which the liner or cap changes"], "method": "Plane-wave PAW r²SCAN, at a cutoff of 450 eV, with no spin–orbit coupling, zero-point energy, tunnelling or entropy. The periodic cell has 156 sites and one defect, 9.3 Å from its images. Its size is fixed, as are the atoms at its second interface, 15.2 Å away through the Rh and 10.2 Å on the other side. The perfect crystal's cell has 108 sites, and meshes that are about as dense. A learned potential proposed the defect's forms and the hops between them, some of several atoms at once, from 4.5 Å into the Rh, where heights are negative, to 1.0 Å beyond the interface. The guest wasn't tried on the sites of the SiC or inside that, where it may lie lower. An optimiser of ours then relaxed on r²SCAN's forces the forms that might be lowest, and the forms and saddles of the lowest routes, aiming at 0.03 eV/Å, on 6 k-points and with a Gaussian smearing of 0.25 eV. Those runs had no spin. It passed by those of the host's hops that the potential, corrected by the case's DFT results, put about 0.3 eV or more under their route's top. Hops in which atoms pass from site to site in a ring round the cell were left out. Each relaxed hop was traced from end to end, in steps that move no atom by more than about 1 Å, so a short one may have no points but its ends and its top. No frequencies were calculated. Each energy is a single point on 33 k-points, with a search for lower electronic states, extrapolated from a smearing of 0.15 eV. There the program solves a few k-points and interpolates to the rest, and the search's trials take a coarser mesh. The other methods are such single points on r²SCAN's deciding structures, on 33 k-points, scaled to their own volume of Rh: PBEsol (390 eV, lengths × 0.9943) and RPBE (390 eV, lengths × 1.0142). Lengths, charges and moments are r²SCAN's. A route is a chain of hops that carries Al on without end, at least partly along the named direction, and its migration barrier is its highest point over that defect's lowest form. A guest and its vacancy or extra atom travel together, within about half the cell's width, so routes on which they part are left out. Each activation energy counts from the lowest state in its own cell, so where the interface binds the mover it can have a higher one than the crystal and still carry more. An activation energy adds the cost of forming that defect from the lowest state of Al in the same cell, with the host's atoms taken from or given to the perfect crystal.", "known_errors": "In random cases without a gap, a second search, twice as hard and on another potential, changed the easiest direction's value by 0.03 eV on average (2% of the mean value), and by over 0.1 eV in 4 of 32, and the other direction's by 0.02 eV on average (1% of the mean value), and by over 0.1 eV in 3 of 32. In tests, mostly of metals' grain boundaries, a new search in a cell of about twice the area changed the easiest direction's value by 0.15 eV on average (8% of the mean value), and by over 0.1 eV in 7 of 12, and the other direction's by 0.13 eV on average (6% of the mean value), and by over 0.1 eV in 3 of 11. One ordered boundary or interface at 0 K isn't a real one, which is more disordered and has many routes.", "lab_check": "This sort missed its lab check, of activation energies along wires' interfaces. Differences between liners or caps were off by 0.39 eV, or 128% of their measured size. Real liners and caps are often amorphous, and ours are crystals.", "clean_interface": {"method": "r²SCAN", "surface_cells_of_wire_and_partner": [4, 3], "angle_between_their_shortest_lattice_vectors_deg": 30.0, "wire_strain_percent": 0, "partner_principal_strains_percent": [0.7, 0.7], "wire_thickness_A": 15.2, "partner_thickness_A": 10.2, "wire_atoms_in_a_full_layer": 12, "wire_atoms_added_at_the_interface": 0, "wires_outer_layers": [{"atoms": 12, "spacing_from_the_partners_first_layer_A": 2.18}], "pairs_across_the_interface": {"Rh-C": {"shortest_A": 2.6, "within_2.62_A": {"pairs_per_nm2": 4.0, "mean_A": 2.6}}, "Rh-Si": {"shortest_A": 2.37, "within_3.04_A": {"pairs_per_nm2": 24.0, "mean_A": 2.56}}}, "work_of_separation_J_m2": 4.39, "work_of_parting_one_layer_within_the_wire_J_m2": 3.78, "found_by": "learned potentials' searches over translations and the number of the wire's atoms, with the lowest forms relaxed in r²SCAN. The orientation and termination were chosen, and the interface was kept sharp."}, "in_the_perfect_crystal": [{"defect": "Al on a site", "searched": {"PET-MAD": {"starts": 5, "forms": 1}, "r²SCAN": {"forms": 1}}, "forms": [{"form": "A", "Al": {"neighbours_A": {"Rh": [2.68, 2.68, 2.68, 2.68, 2.68, 2.68, 2.68, 2.68, 2.68, 2.68, 2.68, 2.68]}, "next_atom_beyond_those_A": 3.79, "Voronoi_volume_A3": 13.6, "from_the_nearest_Rh_site_A": 0.0, "Bader_charge_e": 2.12}, "over_the_lowest_form_eV": {"r²SCAN": 0.0}}], "lowest_form_over_the_lowest_state_of_Al_here_eV": {"r²SCAN": 0.0, "PBEsol": 0.0, "RPBE": 0.0}}, {"defect": "Al in place of Rh, with one Rh vacancy", "searched": {"PET-MAD": {"starts": 20, "forms": 4, "paths": 9}, "r²SCAN": {"forms": 3, "paths": 2}}, "forms": [{"form": "A", "Al": {"neighbours_A": {"Rh": [2.66, 2.66, 2.66, 2.66, 2.68, 2.68, 2.68, 2.69, 2.69, 2.7, 2.7, 2.74]}, "next_atom_beyond_those_A": 3.76, "Voronoi_volume_A3": 13.7, "from_the_nearest_Rh_site_A": 0.05, "Bader_charge_e": 2.12}, "emptiest_Rh_site_before_it_was_emptied": {"neighbours_A": {"Rh": [2.69, 2.69, 2.69, 2.69, 2.69, 2.69, 2.69, 2.69, 2.69, 2.69, 2.69, 2.69]}, "next_atom_beyond_those_A": 3.8, "Voronoi_volume_A3": 13.7}, "nearest_atom_to_that_site_now_A": 2.64, "Al_to_that_A": 5.33, "over_the_lowest_form_eV": {"r²SCAN": 0.0}}, {"form": "B", "Al": {"neighbours_A": {"Rh": [2.63, 2.63, 2.63, 2.64, 2.67, 2.67, 2.71, 2.71, 2.71, 2.71, 2.74]}, "next_atom_beyond_those_A": 3.72, "Voronoi_volume_A3": 14.6, "from_the_nearest_Rh_site_A": 0.06, "Bader_charge_e": 2.07}, "emptiest_Rh_site_before_it_was_emptied": {"neighbours_A": {"Rh": [2.69, 2.69, 2.69, 2.69, 2.69, 2.69, 2.69, 2.69, 2.69, 2.69, 2.69, 2.69]}, "next_atom_beyond_those_A": 3.8, "Voronoi_volume_A3": 13.7}, "nearest_atom_to_that_site_now_A": 2.62, "Al_to_that_A": 2.62, "over_the_lowest_form_eV": {"r²SCAN": 0.07}}], "lowest_form_over_the_lowest_state_of_Al_here_eV": {"r²SCAN": 1.77, "PBEsol": 2.01, "RPBE": 1.66}, "main_hops": [{"hop": 1, "between_forms": ["B", "B"], "atoms_that_move_A": [["Al", 2.56]], "Al_at_the_top": {"neighbours_A": {"Rh": [2.4, 2.4, 2.4, 2.4]}, "next_atom_beyond_those_A": 2.94, "Voronoi_volume_A3": 16.8, "Bader_charge_e": 2.07}, "top_over_its_two_ends_eV": {"r²SCAN": [0.75, 0.75]}, "top_over_the_lowest_form_eV": {"r²SCAN": 0.82}}, {"hop": 2, "between_forms": ["B", "B"], "atoms_that_move_A": [["Rh", 2.62]], "Rh_at_the_top": {"neighbours_A": {"Al": [2.39], "Rh": [2.44, 2.48, 2.57, 2.79, 2.8, 3.04, 3.04]}, "next_atom_beyond_those_A": 3.39, "Voronoi_volume_A3": 17.2, "Bader_charge_e": -0.33}, "top_over_its_two_ends_eV": {"r²SCAN": [1.63, 1.63]}, "top_over_the_lowest_form_eV": {"r²SCAN": 1.7}}], "lowest_route_in_any_direction": {"hops_in_a_repeat": 4, "repeat_A": 2.69, "highest_hop": 2, "migration_barrier_eV": {"r²SCAN": 1.7, "PBEsol": 1.81, "RPBE": 1.55}}}, {"defect": "Al as an interstitial, or on a site beside an interstitial Rh atom", "not_calculated": "The learned potential put this defect's forms, and any routes that it found, over 1 eV above another's."}], "at_the_interface": [{"defect": "Al on a site", "searched": {"PET-MAD": {"starts": 20, "forms": 4}, "r²SCAN": {"forms": 2}}, "forms": [{"form": "A", "Al": {"height_A": -3.27, "neighbours_A": {"Rh": [2.62, 2.63, 2.65, 2.65, 2.68, 2.68, 2.7, 2.7, 2.71, 2.71, 2.71, 2.74]}, "next_atom_beyond_those_A": 3.74, "Voronoi_volume_A3": 13.6, "from_the_nearest_Rh_site_A": 0.04, "Bader_charge_e": 2.11}, "over_the_lowest_form_eV": {"r²SCAN": 0.0}}, {"form": "B", "Al": {"height_A": -3.3, "neighbours_A": {"Rh": [2.66, 2.66, 2.66, 2.66, 2.66, 2.67, 2.67, 2.67, 2.67, 2.69, 2.69, 2.69]}, "next_atom_beyond_those_A": 3.78, "Voronoi_volume_A3": 13.5, "from_the_nearest_Rh_site_A": 0.03, "Bader_charge_e": 2.12}, "over_the_lowest_form_eV": {"r²SCAN": 0.03}}], "lowest_form_over_the_lowest_state_of_Al_here_eV": {"r²SCAN": 0.0, "PBEsol": 0.0, "RPBE": 0.0}}, {"defect": "Al in place of Rh, with one Rh vacancy", "searched": {"PET-MAD": {"starts": 96, "forms": 67, "paths": 255}, "r²SCAN": {"forms": 15, "paths": 10, "further_tops_looked_at": 19}}, "forms": [{"form": "A", "Al": {"height_A": -3.3, "neighbours_A": {"Rh": [2.66, 2.66, 2.66, 2.66, 2.66, 2.66, 2.67, 2.67, 2.67, 2.7, 2.71, 2.71]}, "next_atom_beyond_those_A": 3.78, "Voronoi_volume_A3": 13.5, "from_the_nearest_Rh_site_A": 0.03, "Bader_charge_e": 2.13}, "emptiest_Rh_site_before_it_was_emptied": {"height_A": -3.33, "neighbours_A": {"Rh": [2.66, 2.66, 2.66, 2.68, 2.68, 2.68, 2.69, 2.69, 2.69, 2.7, 2.7, 2.7]}, "next_atom_beyond_those_A": 3.77, "Voronoi_volume_A3": 13.6}, "nearest_atom_to_that_site_now_A": 2.59, "Al_to_that_A": 5.37, "over_the_lowest_form_eV": {"r²SCAN": 0.0}}, {"form": "B", "Al": {"height_A": -3.31, "neighbours_A": {"Rh": [2.65, 2.65, 2.65, 2.66, 2.66, 2.66, 2.67, 2.68, 2.68, 2.73, 2.73, 2.73]}, "next_atom_beyond_those_A": 3.77, "Voronoi_volume_A3": 13.6, "from_the_nearest_Rh_site_A": 0.02, "Bader_charge_e": 2.13}, "emptiest_Rh_site_before_it_was_emptied": {"height_A": -3.33, "neighbours_A": {"Rh": [2.66, 2.66, 2.66, 2.68, 2.68, 2.68, 2.69, 2.69, 2.69, 2.7, 2.7, 2.7]}, "next_atom_beyond_those_A": 3.77, "Voronoi_volume_A3": 13.6}, "nearest_atom_to_that_site_now_A": 2.6, "Al_to_that_A": 5.37, "over_the_lowest_form_eV": {"r²SCAN": 0.03}}, {"form": "C", "Al": {"height_A": -3.27, "neighbours_A": {"Rh": [2.62, 2.62, 2.65, 2.66, 2.67, 2.68, 2.68, 2.68, 2.69, 2.71, 2.73]}, "next_atom_beyond_those_A": 3.7, "Voronoi_volume_A3": 14.4, "from_the_nearest_Rh_site_A": 0.03, "Bader_charge_e": 2.06}, "emptiest_Rh_site_before_it_was_emptied": {"height_A": -3.33, "neighbours_A": {"Rh": [2.66, 2.66, 2.66, 2.68, 2.68, 2.68, 2.69, 2.69, 2.69, 2.7, 2.7, 2.7]}, "next_atom_beyond_those_A": 3.77, "Voronoi_volume_A3": 13.6}, "nearest_atom_to_that_site_now_A": 2.6, "Al_to_that_A": 2.71, "over_the_lowest_form_eV": {"r²SCAN": 0.14}}, {"form": "D", "Al": {"height_A": -3.31, "neighbours_A": {"Rh": [2.62, 2.64, 2.65, 2.65, 2.65, 2.66, 2.67, 2.67, 2.69, 2.7, 2.71]}, "next_atom_beyond_those_A": 3.74, "Voronoi_volume_A3": 14.3, "from_the_nearest_Rh_site_A": 0.03, "Bader_charge_e": 2.07}, "emptiest_Rh_site_before_it_was_emptied": {"height_A": -3.29, "neighbours_A": {"Rh": [2.65, 2.66, 2.66, 2.68, 2.68, 2.69, 2.69, 2.69, 2.7, 2.71, 2.71, 2.79]}, "next_atom_beyond_those_A": 3.77, "Voronoi_volume_A3": 13.8}, "nearest_atom_to_that_site_now_A": 2.55, "Al_to_that_A": 2.69, "over_the_lowest_form_eV": {"r²SCAN": 0.28}}, {"form": "E", "Al": {"height_A": -3.26, "neighbours_A": {"Rh": [2.61, 2.62, 2.62, 2.62, 2.66, 2.66, 2.68, 2.69, 2.69, 2.71, 2.72]}, "next_atom_beyond_those_A": 3.75, "Voronoi_volume_A3": 14.3, "from_the_nearest_Rh_site_A": 0.1, "Bader_charge_e": 2.08}, "emptiest_Rh_site_before_it_was_emptied": {"height_A": -1.13, "neighbours_A": {"Si": [2.37], "Rh": [2.65, 2.67, 2.68, 2.68, 2.68, 2.69, 2.69, 2.69, 2.71]}, "next_atom_beyond_those_A": 3.26, "Voronoi_volume_A3": 14.1}, "nearest_atom_to_that_site_now_A": 2.39, "Al_to_that_A": 2.61, "over_the_lowest_form_eV": {"r²SCAN": 0.36}}], "lowest_form_over_the_lowest_state_of_Al_here_eV": {"r²SCAN": 1.33, "PBEsol": 1.57, "RPBE": 1.29}, "main_hops": [{"hop": 1, "between_forms": ["C", "D"], "atoms_that_move_A": [["Al", 2.71]], "Al_at_the_top": {"height_A": -3.3, "neighbours_A": {"Rh": [2.38, 2.39, 2.4, 2.43]}, "next_atom_beyond_those_A": 2.87, "Voronoi_volume_A3": 16.7, "Bader_charge_e": 2.07}, "top_over_its_two_ends_eV": {"r²SCAN": [1.06, 0.91]}, "top_over_the_lowest_form_eV": {"r²SCAN": 1.2}}, {"hop": 2, "between_forms": ["one that isn't listed", "one that isn't listed"], "atoms_that_move_A": [["Rh", 2.42]], "Rh_at_the_top": {"height_A": -1.27, "neighbours_A": {"Si": [2.38], "Rh": [2.43, 2.44, 2.76, 2.81], "Al": [2.44]}, "next_atom_beyond_those_A": 3.29, "Voronoi_volume_A3": 17.4, "Bader_charge_e": -0.62}, "top_over_the_lowest_form_eV": {"r²SCAN": 1.57}}, {"hop": 3, "between_forms": ["one that isn't listed", "one that isn't listed"], "atoms_that_move_A": [["Rh", 2.66]], "Rh_at_the_top": {"height_A": -0.94, "neighbours_A": {"Si": [2.35, 2.78], "Rh": [2.43, 2.57, 2.95], "Al": [2.48], "C": [2.74]}, "next_atom_beyond_those_A": 3.02, "Voronoi_volume_A3": 17.0, "Bader_charge_e": -0.63}, "top_over_the_lowest_form_eV": {"r²SCAN": 1.62}}, {"hop": 4, "between_forms": ["C", "one that isn't listed"], "atoms_that_move_A": [["Rh", 2.57]], "Rh_at_the_top": {"height_A": -2.26, "neighbours_A": {"Al": [2.39], "Rh": [2.45, 2.49, 2.55, 2.74, 2.86, 2.96, 3.06]}, "next_atom_beyond_those_A": 3.37, "Voronoi_volume_A3": 17.2, "Bader_charge_e": -0.36}, "top_over_the_lowest_form_eV": {"r²SCAN": 1.64}}, {"hop": 5, "between_forms": ["D", "E"], "atoms_that_move_A": [["Rh", 2.55]], "Rh_at_the_top": {"height_A": -2.21, "neighbours_A": {"Al": [2.42], "Rh": [2.47, 2.54, 2.58, 2.73, 2.74]}, "next_atom_beyond_those_A": 3.09, "Voronoi_volume_A3": 17.4, "Bader_charge_e": -0.34}, "top_over_its_two_ends_eV": {"r²SCAN": [1.36, 1.28]}, "top_over_the_lowest_form_eV": {"r²SCAN": 1.65}}], "lowest_route_along_[-101]": {"hops_in_a_repeat": 16, "repeat_A": {"[-101]": 2.69, "[1-21]": 4.66}, "highest_hop": 5, "migration_barrier_eV": {"r²SCAN": 1.65, "PBEsol": 1.78, "RPBE": 1.49}}, "lowest_route_along_[1-21]": {"hops_in_a_repeat": 16, "repeat_A": {"[-101]": 2.69, "[1-21]": 4.66}, "highest_hop": 5, "migration_barrier_eV": {"r²SCAN": 1.65, "PBEsol": 1.78, "RPBE": 1.49}}}, {"defect": "Al as an interstitial, or on a site beside an interstitial Rh atom", "not_calculated": "The learned potential put this defect's forms, and any routes that it found, over 1 eV above another's."}], "result": {"in the perfect crystal": {"carried_in_r²SCAN_by": "Al in place of Rh, with one Rh vacancy", "activation_energy_eV": {"r²SCAN": 3.47, "PBEsol": 3.81, "RPBE": 3.21}}, "along [-101]": {"carried_in_r²SCAN_by": "Al in place of Rh, with one Rh vacancy", "activation_energy_eV": {"r²SCAN": 2.97, "PBEsol": 3.35, "RPBE": 2.78}}, "along [1-21]": {"carried_in_r²SCAN_by": "Al in place of Rh, with one Rh vacancy", "activation_energy_eV": {"r²SCAN": 2.97, "PBEsol": 3.35, "RPBE": 2.78}}, "segregation_energy_eV_negative_if_bound": {"r²SCAN": -0.07, "PBEsol": -0.08, "RPBE": -0.07}, "easiest_top_over_the_lowest_state_in_the_perfect_crystal_eV": {"r²SCAN": 2.9, "PBEsol": 3.27, "RPBE": 2.7}, "easiest_direction_less_the_perfect_crystal_eV": {"r²SCAN": -0.49, "PBEsol": -0.46, "RPBE": -0.43}, "agreement": "The methods agree on the sign. In r²SCAN, PBEsol and RPBE the activation energy is lower along the interface. They span 0.06 eV, or 12% of the largest.", "with_the_segregation_energy_counted": {"about": "That difference plus the segregation energy is the change in the activation energy of the flux of Al, while it's dilute and in equilibrium with the perfect crystal. A strongly bound one soon fills its sites, and then gains less.", "easiest_direction_less_the_perfect_crystal_eV": {"r²SCAN": -0.57, "PBEsol": -0.54, "RPBE": -0.5}, "agreement": "The methods agree on the sign. In r²SCAN, PBEsol and RPBE that flux has a lower activation energy along the interface. They span 0.07 eV, or 12% of the largest."}, "log10_rates": {"about": "The common logarithm of (kT/h) exp(−E/kT), per second, with that activation energy as E. The prefactor is assumed, and entropies and correlation are left out, so it may be off by a few powers of ten.", "at_100_C": {"easiest direction": {"r²SCAN": -27.2, "PBEsol": -32.4, "RPBE": -24.7, "spread": 7.7}, "perfect crystal": {"r²SCAN": -34.0, "PBEsol": -38.6, "RPBE": -30.5, "spread": 8.1}}, "at_400_C": {"easiest direction": {"r²SCAN": -9.1, "PBEsol": -11.9, "RPBE": -7.7, "spread": 4.2}, "perfect crystal": {"r²SCAN": -12.8, "PBEsol": -15.4, "RPBE": -10.9, "spread": 4.5}}}}, "structures": {"of": "Al in place of Rh, with one Rh vacancy, at the interface, relaxed in r²SCAN", "cell_A": [[8.0618, 4.6545, 0.0], [-8.0618, 4.6545, 0.0], [0.0, 0.0, 25.4217]], "interface_at_z_A": 12.71, "symbols": "Si Si Si C C C Si Si Si C C C Si Si Si C C C Rh Rh Rh Rh Rh Rh Rh Rh Rh Rh Rh Rh Si Si Si C C C Si Si Si C C C Si Si Si C C C Si Si Si C C C Si Si Si C C C Si Si Si C C C Si Si Si C C C Si Si Si C C C Si Si Si C C C Rh Rh Rh Rh Rh Rh Rh Rh Rh Rh Rh Rh Rh Rh Rh Rh Rh Rh Rh Rh Rh Rh Rh Rh Rh Rh Rh Rh Rh Rh Rh Rh Rh Rh Rh Rh Rh Rh Rh Rh Rh Rh Rh Rh Rh Rh Rh Rh Rh Rh Rh Rh Rh Rh Rh Rh Rh Rh Rh Rh Rh Rh Rh Rh Rh Rh Rh Rh Rh Rh Al", "lowest_form_A": [[2.69, 1.55, 21.38], [2.68, 4.65, 21.38], [-0.0, 3.11, 21.38], [3.58, 3.1, 22.02], [0.89, 1.55, 22.0], [0.89, 4.65, 21.87], [-0.0, 6.2, 21.38], [-0.01, 9.3, 21.38], [-2.69, 7.76, 21.38], [0.89, 7.76, 22.02], [-1.8, 6.2, 22.0], [-1.8, 9.31, 21.87], [5.37, 6.2, 21.38], [5.37, 9.3, 21.38], [2.68, 7.76, 21.38], [6.27, 7.76, 22.02], [3.58, 6.2, 22.0], [3.58, 9.31, 21.87], [0.89, 4.65, 23.93], [2.23, 2.31, 23.86], [-0.44, 2.33, 23.86], [0.88, 0.01, 23.86], [-1.8, 9.31, 23.93], [-0.46, 6.97, 23.86], [-3.12, 6.98, 23.86], [-1.8, 4.66, 23.86], [3.58, 9.31, 23.93], [4.92, 6.97, 23.86], [2.25, 6.98, 23.86], [3.57, 4.66, 23.86], [2.67, 1.59, 13.79], [-2.64, 4.65, 13.79], [-0.03, 3.06, 13.79], [3.58, 3.1, 14.5], [0.9, 1.55, 14.47], [0.89, 4.65, 14.34], [0.89, 4.65, 16.31], [3.58, 3.1, 16.36], [0.89, 1.55, 16.35], [4.47, 1.54, 16.96], [-0.89, 4.66, 16.96], [1.78, 3.11, 16.96], [1.78, 3.11, 18.85], [4.47, 1.54, 18.85], [-0.89, 4.66, 18.85], [-2.68, 4.65, 19.47], [-0.01, 3.09, 19.47], [2.68, 1.56, 19.47], [-0.04, 6.24, 13.76], [-5.33, 9.3, 13.79], [-2.72, 7.72, 13.79], [0.89, 7.76, 14.46], [-1.8, 6.21, 14.47], [-1.79, 9.31, 14.34], [-1.79, 9.31, 16.31], [0.89, 7.76, 16.34], [-1.8, 6.21, 16.35], [1.78, 6.2, 16.95], [-3.58, 9.31, 16.96], [-0.9, 7.77, 16.95], [-0.9, 7.76, 18.85], [1.78, 6.2, 18.85], [-3.58, 9.31, 18.85], [-5.36, 9.31, 19.47], [-2.7, 7.74, 19.47], [-0.01, 6.22, 19.47], [5.35, 6.25, 13.79], [0.05, 9.32, 13.77], [2.67, 7.71, 13.76], [6.27, 7.76, 14.49], [3.57, 6.2, 14.47], [3.58, 9.3, 14.34], [3.58, 9.31, 16.3], [6.27, 7.76, 16.36], [3.58, 6.2, 16.35], [7.16, 6.2, 16.96], [1.8, 9.31, 16.95], [4.47, 7.76, 16.96], [4.47, 7.76, 18.85], [7.16, 6.2, 18.85], [1.8, 9.31, 18.85], [0.01, 9.31, 19.47], [2.68, 7.74, 19.47], [5.36, 6.22, 19.47], [2.25, 3.88, 0.67], [3.57, 1.56, 0.67], [0.89, 1.55, 0.6], [-0.46, 3.87, 0.67], [3.58, 3.1, 2.88], [4.92, 0.78, 2.84], [2.23, 0.78, 2.83], [0.89, 3.11, 2.84], [-0.45, 2.33, 5.05], [-1.8, 4.66, 5.05], [0.89, 4.66, 5.04], [2.24, 2.33, 5.05], [0.89, 1.54, 7.26], [-0.45, 3.9, 7.24], [2.23, 3.87, 7.25], [3.59, 1.56, 7.25], [2.24, 0.79, 9.43], [0.87, 3.12, 9.42], [4.92, 0.76, 9.43], [0.9, 4.67, 11.74], [2.25, 2.34, 11.58], [-0.45, 2.35, 11.59], [-1.81, 4.66, 11.59], [-0.44, 8.53, 0.67], [0.89, 6.22, 0.66], [-1.8, 6.21, 0.6], [-3.15, 8.52, 0.67], [0.89, 7.76, 2.87], [2.24, 5.43, 2.83], [-0.45, 5.43, 2.84], [-1.79, 7.75, 2.83], [-3.14, 6.98, 5.05], [-4.48, 9.31, 5.05], [-1.79, 9.31, 5.04], [-0.45, 6.99, 5.05], [-1.78, 6.22, 7.26], [-3.14, 8.55, 7.25], [-0.44, 8.52, 7.27], [0.9, 6.23, 7.28], [-0.41, 5.46, 9.43], [-1.81, 7.76, 9.42], [2.24, 5.42, 9.43], [-1.79, 9.3, 11.72], [-0.37, 7.0, 11.52], [-3.15, 7.0, 11.58], [-4.49, 9.3, 11.58], [4.94, 8.53, 0.67], [6.26, 6.22, 0.67], [3.58, 6.21, 0.6], [2.22, 8.52, 0.67], [6.27, 7.76, 2.86], [7.61, 5.43, 2.84], [4.93, 5.43, 2.84], [3.58, 7.76, 2.84], [2.23, 6.98, 5.05], [0.9, 9.31, 5.05], [3.57, 9.3, 5.04], [4.92, 6.98, 5.05], [3.57, 6.22, 7.26], [2.22, 8.53, 7.28], [4.91, 8.53, 7.24], [6.28, 6.2, 7.24], [4.94, 5.44, 9.42], [3.54, 7.78, 9.43], [6.26, 7.76, 9.4], [7.62, 5.39, 9.43], [3.57, 9.31, 11.74], [4.93, 6.97, 11.59], [2.18, 7.05, 11.52], [0.86, 9.24, 11.52], [3.58, 3.11, 9.41]], "top_of_the_easiest_route_A": [[2.69, 1.55, 21.38], [2.68, 4.65, 21.38], [-0.0, 3.11, 21.38], [3.58, 3.1, 22.02], [0.89, 1.55, 22.0], [0.89, 4.65, 21.87], [0.0, 6.2, 21.38], [-0.01, 9.3, 21.38], [-2.69, 7.76, 21.38], [0.89, 7.76, 22.02], [-1.8, 6.2, 22.0], [-1.8, 9.31, 21.87], [5.37, 6.2, 21.38], [5.37, 9.3, 21.38], [2.68, 7.76, 21.38], [6.27, 7.76, 22.02], [3.58, 6.2, 22.0], [3.58, 9.31, 21.87], [0.89, 4.65, 23.93], [2.23, 2.31, 23.86], [-0.44, 2.33, 23.86], [0.88, 0.01, 23.86], [-1.8, 9.31, 23.93], [-0.46, 6.97, 23.86], [-3.12, 6.98, 23.86], [-1.8, 4.66, 23.86], [3.58, 9.31, 23.93], [4.92, 6.97, 23.86], [2.25, 6.98, 23.86], [3.57, 4.66, 23.86], [2.68, 1.53, 13.78], [-2.64, 4.65, 13.81], [-0.06, 3.07, 13.81], [3.55, 3.08, 14.43], [0.91, 1.56, 14.44], [0.87, 4.66, 14.35], [0.88, 4.66, 16.31], [3.57, 3.1, 16.33], [0.9, 1.55, 16.33], [4.46, 1.54, 16.96], [-0.9, 4.66, 16.96], [1.77, 3.12, 16.94], [1.78, 3.11, 18.85], [4.46, 1.54, 18.86], [-0.9, 4.66, 18.86], [-2.68, 4.65, 19.47], [-0.01, 3.09, 19.47], [2.67, 1.56, 19.47], [-0.06, 6.29, 13.82], [-5.34, 9.32, 13.79], [-2.72, 7.72, 13.77], [0.88, 7.77, 14.5], [-1.82, 6.22, 14.5], [-1.8, 9.31, 14.35], [-1.8, 9.31, 16.31], [0.88, 7.76, 16.37], [-1.81, 6.21, 16.36], [1.77, 6.2, 16.96], [-3.58, 9.3, 16.94], [-0.91, 7.77, 16.96], [-0.91, 7.76, 18.86], [1.78, 6.2, 18.86], [-3.58, 9.3, 18.85], [-5.37, 9.31, 19.47], [-2.7, 7.74, 19.47], [-0.01, 6.22, 19.47], [5.34, 6.26, 13.79], [0.03, 9.31, 13.78], [2.65, 7.7, 13.8], [6.26, 7.76, 14.51], [3.57, 6.19, 14.49], [3.59, 9.27, 14.38], [3.58, 9.3, 16.32], [6.26, 7.76, 16.37], [3.57, 6.2, 16.36], [7.16, 6.19, 16.95], [1.8, 9.31, 16.96], [4.46, 7.76, 16.97], [4.47, 7.76, 18.86], [7.16, 6.2, 18.85], [1.79, 9.31, 18.86], [0.01, 9.31, 19.47], [2.67, 7.75, 19.47], [5.36, 6.21, 19.47], [2.25, 3.87, 0.66], [3.58, 1.56, 0.66], [0.9, 1.55, 0.6], [-0.46, 3.87, 0.66], [3.59, 3.1, 2.87], [4.94, 0.78, 2.84], [2.24, 0.78, 2.83], [0.9, 3.1, 2.83], [-0.44, 2.34, 5.04], [-1.78, 4.66, 5.05], [0.89, 4.66, 5.04], [2.24, 2.33, 5.04], [0.9, 1.57, 7.26], [-0.42, 3.88, 7.27], [2.22, 3.86, 7.26], [3.59, 1.55, 7.23], [2.3, 0.73, 9.41], [4.92, 0.77, 9.44], [0.83, 4.79, 11.98], [1.68, 2.86, 10.5], [-0.55, 2.39, 11.62], [-1.87, 4.69, 11.58], [-0.43, 8.53, 0.66], [0.89, 6.22, 0.66], [-1.79, 6.2, 0.6], [-3.15, 8.52, 0.67], [0.9, 7.76, 2.87], [2.24, 5.43, 2.83], [-0.44, 5.43, 2.84], [-1.79, 7.76, 2.83], [-3.13, 6.98, 5.04], [-4.48, 9.31, 5.05], [-1.77, 9.32, 5.02], [-0.45, 6.98, 5.05], [-1.79, 6.2, 7.26], [-3.11, 8.56, 7.21], [-0.44, 8.54, 7.24], [0.9, 6.18, 7.26], [-0.41, 5.39, 9.48], [-1.76, 7.78, 9.42], [0.92, 7.76, 9.39], [2.19, 5.34, 9.45], [-1.85, 9.35, 11.77], [-0.48, 7.05, 11.6], [-3.2, 7.06, 11.55], [-4.58, 9.29, 11.54], [4.94, 8.53, 0.66], [6.26, 6.22, 0.66], [3.58, 6.2, 0.6], [2.23, 8.52, 0.66], [6.27, 7.76, 2.86], [7.62, 5.43, 2.83], [4.92, 5.43, 2.84], [3.59, 7.76, 2.84], [2.24, 6.97, 5.04], [0.91, 9.32, 5.04], [3.58, 9.3, 5.03], [4.93, 6.98, 5.05], [3.59, 6.19, 7.26], [2.24, 8.53, 7.23], [4.93, 8.53, 7.23], [6.3, 6.21, 7.24], [4.96, 5.44, 9.44], [3.57, 7.75, 9.42], [6.3, 7.79, 9.4], [7.64, 5.48, 9.43], [3.46, 9.51, 11.9], [4.88, 7.01, 11.59], [2.22, 7.07, 11.59], [0.84, 9.39, 11.57], [3.76, 3.13, 9.28]]}, "run_times": ["search for forms and paths on the learned potential PET-MAD, 14 runs (107 to 156 atoms): 2 to 953 s each on 8 vCPUs (AMD EPYC, Intel Xeon).", "search for forms and paths on the learned potential PET-MAD, 2 runs (155 to 157 atoms): 2,006 to 5,074 s each on 16 vCPUs (AMD EPYC, Intel Xeon).", "force constants on the learned potential PET-MAD, from which DFT's optimiser starts, 10 runs (155 to 156 atoms): 46 to 309 s each on 8 vCPUs (AMD EPYC, Intel Xeon).", "r²SCAN relaxations of forms, paths and saddles in the DFT code, 13 runs (155 to 156 atoms): 17 to 85 s each on one H100.", "r²SCAN single point, with a search for lower electronic states, in the DFT code, 17 runs (107 to 156 atoms): 33 to 70 s each on one H100.", "PBEsol stresses of the perfect crystal, for its lattice, in the DFT code (1 atoms): 6 s on 16 vCPUs (AMD EPYC).", "PBEsol single point, with a search for lower electronic states, in the DFT code, 7 runs (108 to 156 atoms): 23 to 43 s each on one H100.", "RPBE stresses of the perfect crystal, for its lattice, in the DFT code (1 atoms): 5 s on 16 vCPUs (AMD EPYC).", "RPBE single point, with a search for lower electronic states, in the DFT code, 7 runs (108 to 156 atoms): 25 to 31 s each on one H100.", "r²SCAN single point, with a search for lower electronic states, in the DFT code, 2 runs (108 to 156 atoms): 39 to 46 s each on one H200.", "PBEsol single point, with a search for lower electronic states, in the DFT code, 2 runs (108 to 156 atoms): 25 to 31 s each on one H200.", "RPBE single point, with a search for lower electronic states, in the DFT code, 2 runs (108 to 156 atoms): 25 to 37 s each on one H200.", "r²SCAN relaxations of forms, paths and saddles in the DFT code, 5 runs (107 to 108 atoms): 443 to 1,159 s each on 8 vCPUs (Intel Xeon).", "PBEsol single point, with a search for lower electronic states, in the DFT code, 2 runs (107 atoms): 340 to 412 s each on 8 vCPUs (AMD EPYC, AMD EPYC 9755).", "RPBE single point, with a search for lower electronic states, in the DFT code, 2 runs (107 atoms): 275 to 314 s each on 8 vCPUs (AMD EPYC)."]}